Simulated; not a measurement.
{"series": "Selective deposition: MoCl₅ [molybdenum pentachloride] on a layer of phenol on each surface", "what_changes": "the surface", "about": "These values are gathered from the members' own records, and the series may have further members that aren't given here. A pair of members is compared in the methods that have both. The methods disagree on it if two put it in opposite orders, each by more than any stated margin, and it's otherwise too close to tell if one is within that margin. Signs are counted likewise. A percentage is null where the mean size is within the margin. Agreement between methods doesn't show that they're right.", "quantities": [{"quantity": "the whole precursor's adsorption energy on the full layer, in eV", "methods_and_checks": ["Plane-wave PAW DFT on slabs in the DFT code. Learned potentials proposed the structures, r²SCAN+rVV10 converged them, and any other method is a single point on those. Energies have no zero-point terms. Each member has the fastest of its searched reactions, by transition-state theory at 250 °C and 10 Pa, so the sort can change along the series. A product can fall back until its by-product leaves, or until a further step uses it up, which is assumed to take a second. An H atom that splits off an arriving molecule on a metal is assumed not to return. The layer is one packing in a small periodic cell, on an ideal slab, and a missing molecule repeats in every cell. A real layer has a range of gaps, and boundaries and dirt, and can spread aside to make room. A co-reactant can also change it, as by hydrolysing a silane's remaining ligands. So these numbers don't say whether a real film grows. No barrier in a layer has been checked against a measurement. Forty cases on layers were searched again, from another seed and with twice the effort. In r²SCAN+rVV10, 76 bound states moved by 0.06 eV on average (5% of the binding), and three were lower by 0.2 to 0.9 eV. 126 reactions' tops moved by 0.15 eV (13% of their mean distance from the gas's level): 12 were lower by 0.2 to 1.3 eV, and 14 higher by 0.2 to 1.0. So the fastest rate at 250 °C moved over a hundredfold on 17 of 75 faces. Both searches share their potentials and their rules for sites, and can miss the same path. These are calculated steps on ideal slabs, and no forecast of whether or where a film grows, even where the methods agree. A rule that we built on such steps called 22 of 50 published cases of selective deposition rightly (44%), where always saying “no selectivity” gets 25."], "members": [{"member": "amorphous Al₂O₃ with 7.2 OH per nm²", "r²SCAN+rVV10": -0.69, "rev-vdW-DF2": -0.62, "optB88-vdW": -0.86, "HSE06-D3(BJ)": -0.77}, {"member": "amorphous SiO₂ with 4.1 OH per nm²", "r²SCAN+rVV10": -0.69, "rev-vdW-DF2": -0.61, "optB88-vdW": -0.88, "HSE06-D3(BJ)": -0.78}, {"member": "amorphous Si₃N₄ with 4.3 NH₂ and 4.3 NH per nm²", "r²SCAN+rVV10": -1.58, "rev-vdW-DF2": -1.4, "optB88-vdW": -1.7, "HSE06-D3(BJ)": -1.73}, {"member": "bare Mo(110)", "note": "It's held by a transfer of charge, with no bond, and so this depends on its coverage.", "r²SCAN+rVV10": -1.66, "rev-vdW-DF2": -1.24, "optB88-vdW": -1.43}, {"member": "bare TiN(100)", "note": "It's held by a transfer of charge, with no bond, and so this depends on its coverage.", "r²SCAN+rVV10": -1.31, "rev-vdW-DF2": -1.05, "optB88-vdW": -1.28}, {"member": "bare W(110)", "r²SCAN+rVV10": -2.15, "rev-vdW-DF2": -1.66, "optB88-vdW": -1.89}], "agreement": {"margin": 0.1, "all methods": {"on_each_member's_sign": {"agree": 6, "disagree": 0}, "on_each_pair's_order": {"agree": 13, "disagree": 0, "too_close_to_tell": 2}}, "rev-vdW-DF2 against r²SCAN+rVV10": {"on_each_member's_sign": {"agree": 6, "disagree": 0}, "on_each_pair's_order": {"agree": 13, "disagree": 0, "too_close_to_tell": 2}, "mean_difference": 0.25, "mean_absolute_difference_as_percent_of_the_mean_size": 18.6, "mean_absolute_difference_in_changes_between_members_as_percent_of_their_mean_size": 30.5}, "optB88-vdW against r²SCAN+rVV10": {"on_each_member's_sign": {"agree": 6, "disagree": 0}, "on_each_pair's_order": {"agree": 13, "disagree": 0, "too_close_to_tell": 2}, "mean_difference": 0.00667, "mean_absolute_difference_as_percent_of_the_mean_size": 12.4, "mean_absolute_difference_in_changes_between_members_as_percent_of_their_mean_size": 34.4}, "HSE06-D3(BJ) against r²SCAN+rVV10": {"on_each_member's_sign": {"agree": 3, "disagree": 0}, "on_each_pair's_order": {"agree": 2, "disagree": 0, "too_close_to_tell": 1}, "mean_difference": -0.107, "mean_absolute_difference_as_percent_of_the_mean_size": 10.8, "mean_absolute_difference_in_changes_between_members_as_percent_of_their_mean_size": 7.9}}}, {"quantity": "the energy of the fastest reaction's top on the full layer, from the reactants, in eV", "methods_and_checks": ["Plane-wave PAW DFT on slabs in the DFT code. Learned potentials proposed the structures, r²SCAN+rVV10 converged them, and any other method is a single point on those. Energies have no zero-point terms. Each member has the fastest of its searched reactions, by transition-state theory at 250 °C and 10 Pa, so the sort can change along the series. A product can fall back until its by-product leaves, or until a further step uses it up, which is assumed to take a second. An H atom that splits off an arriving molecule on a metal is assumed not to return. The layer is one packing in a small periodic cell, on an ideal slab, and a missing molecule repeats in every cell. A real layer has a range of gaps, and boundaries and dirt, and can spread aside to make room. A co-reactant can also change it, as by hydrolysing a silane's remaining ligands. So these numbers don't say whether a real film grows. No barrier in a layer has been checked against a measurement. Forty cases on layers were searched again, from another seed and with twice the effort. In r²SCAN+rVV10, 76 bound states moved by 0.06 eV on average (5% of the binding), and three were lower by 0.2 to 0.9 eV. 126 reactions' tops moved by 0.15 eV (13% of their mean distance from the gas's level): 12 were lower by 0.2 to 1.3 eV, and 14 higher by 0.2 to 1.0. So the fastest rate at 250 °C moved over a hundredfold on 17 of 75 faces. Both searches share their potentials and their rules for sites, and can miss the same path. These are calculated steps on ideal slabs, and no forecast of whether or where a film grows, even where the methods agree. A rule that we built on such steps called 22 of 50 published cases of selective deposition rightly (44%), where always saying “no selectivity” gets 25."], "members": [{"member": "amorphous Al₂O₃ with 7.2 OH per nm²", "note": "[C₆H₅O]* + MoCl₅ → Cl* + [C₆H₅O]MoCl₄, where the inhibitor's group is in square brackets. Its top is a constrained structure, and no saddle. The path was still rising at its top, so the true one may be higher, unless that rise was only the springs' strain.", "r²SCAN+rVV10": 0.17, "rev-vdW-DF2": 0.32, "optB88-vdW": 0.02, "HSE06-D3(BJ)": 0.2}, {"member": "amorphous SiO₂ with 4.1 OH per nm²", "note": "[C₆H₅O]* + MoCl₅ → Cl* + [C₆H₅O]MoCl₄, where the inhibitor's group is in square brackets.", "r²SCAN+rVV10": 1.97, "rev-vdW-DF2": 2.13, "optB88-vdW": 1.88, "HSE06-D3(BJ)": 2.08}, {"member": "amorphous Si₃N₄ with 4.3 NH₂ and 4.3 NH per nm²", "note": "N–H* + MoCl₅ → N–MoCl₄* + HCl.", "r²SCAN+rVV10": -0.56, "rev-vdW-DF2": -0.44, "optB88-vdW": -0.68, "HSE06-D3(BJ)": -0.89}, {"member": "bare Mo(110)", "note": "MoCl₅ → MoCl₄* + Cl*.", "r²SCAN+rVV10": -1.18, "rev-vdW-DF2": -0.57, "optB88-vdW": -0.7}, {"member": "bare TiN(100)", "note": "MoCl₅ → MoCl₄* + Cl*. Its top is a constrained structure, and no saddle.", "r²SCAN+rVV10": 3.46, "rev-vdW-DF2": 4.15, "optB88-vdW": 3.96}, {"member": "bare W(110)", "note": "[C₆H₅O]* + MoCl₅ → Cl* + [C₆H₅O]MoCl₄*, where the inhibitor's group is in square brackets.", "r²SCAN+rVV10": -2.22, "rev-vdW-DF2": -1.64, "optB88-vdW": -1.97}], "agreement": {"margin": 0.1, "all methods": {"on_each_member's_sign": {"agree": 5, "disagree": 0, "too_close_to_tell": 1}, "on_each_pair's_order": {"agree": 14, "disagree": 0, "too_close_to_tell": 1}}, "rev-vdW-DF2 against r²SCAN+rVV10": {"on_each_member's_sign": {"agree": 6, "disagree": 0}, "on_each_pair's_order": {"agree": 15, "disagree": 0}, "mean_difference": 0.385, "mean_absolute_difference_as_percent_of_the_mean_size": 24.2, "mean_absolute_difference_in_changes_between_members_as_percent_of_their_mean_size": 12.1}, "optB88-vdW against r²SCAN+rVV10": {"on_each_member's_sign": {"agree": 5, "disagree": 0, "too_close_to_tell": 1}, "on_each_pair's_order": {"agree": 14, "disagree": 0, "too_close_to_tell": 1}, "mean_difference": 0.145, "mean_absolute_difference_as_percent_of_the_mean_size": 16.6, "mean_absolute_difference_in_changes_between_members_as_percent_of_their_mean_size": 14.0}, "HSE06-D3(BJ) against r²SCAN+rVV10": {"on_each_member's_sign": {"agree": 3, "disagree": 0}, "on_each_pair's_order": {"agree": 3, "disagree": 0}, "mean_difference": -0.0633, "mean_absolute_difference_as_percent_of_the_mean_size": 17.4, "mean_absolute_difference_in_changes_between_members_as_percent_of_their_mean_size": 17.4}}}, {"quantity": "the whole precursor's adsorption energy on the layer with one molecule missing, in eV", "methods_and_checks": ["Plane-wave PAW DFT on slabs in the DFT code. Learned potentials proposed the structures, r²SCAN+rVV10 converged them, and any other method is a single point on those. Energies have no zero-point terms. Each member has the fastest of its searched reactions, by transition-state theory at 250 °C and 10 Pa, so the sort can change along the series. A product can fall back until its by-product leaves, or until a further step uses it up, which is assumed to take a second. An H atom that splits off an arriving molecule on a metal is assumed not to return. The layer is one packing in a small periodic cell, on an ideal slab, and a missing molecule repeats in every cell. A real layer has a range of gaps, and boundaries and dirt, and can spread aside to make room. A co-reactant can also change it, as by hydrolysing a silane's remaining ligands. So these numbers don't say whether a real film grows. No barrier in a layer has been checked against a measurement. Forty cases on layers were searched again, from another seed and with twice the effort. In r²SCAN+rVV10, 76 bound states moved by 0.06 eV on average (5% of the binding), and three were lower by 0.2 to 0.9 eV. 126 reactions' tops moved by 0.15 eV (13% of their mean distance from the gas's level): 12 were lower by 0.2 to 1.3 eV, and 14 higher by 0.2 to 1.0. So the fastest rate at 250 °C moved over a hundredfold on 17 of 75 faces. Both searches share their potentials and their rules for sites, and can miss the same path. These are calculated steps on ideal slabs, and no forecast of whether or where a film grows, even where the methods agree. A rule that we built on such steps called 22 of 50 published cases of selective deposition rightly (44%), where always saying “no selectivity” gets 25."], "members": [{"member": "amorphous Al₂O₃ with 7.2 OH per nm²", "r²SCAN+rVV10": -1.3, "rev-vdW-DF2": -1.1, "optB88-vdW": -1.42, "HSE06-D3(BJ)": -1.5}, {"member": "amorphous SiO₂ with 4.1 OH per nm²", "r²SCAN+rVV10": -0.73, "rev-vdW-DF2": -0.61, "optB88-vdW": -0.88, "HSE06-D3(BJ)": -0.81}, {"member": "amorphous Si₃N₄ with 4.3 NH₂ and 4.3 NH per nm²", "r²SCAN+rVV10": -1.56, "rev-vdW-DF2": -1.41, "optB88-vdW": -1.7, "HSE06-D3(BJ)": -1.74}, {"member": "bare Mo(110)", "r²SCAN+rVV10": -6.32, "rev-vdW-DF2": -5.74, "optB88-vdW": -5.66}, {"member": "bare TiN(100)", "note": "It's held by a transfer of charge, with no bond, and so this depends on its coverage. ", "r²SCAN+rVV10": -1.35, "rev-vdW-DF2": -1.09, "optB88-vdW": -1.33}, {"member": "bare W(110)", "r²SCAN+rVV10": -4.59, "rev-vdW-DF2": -4.12, "optB88-vdW": -4.05}], "agreement": {"margin": 0.1, "all methods": {"on_each_member's_sign": {"agree": 6, "disagree": 0}, "on_each_pair's_order": {"agree": 14, "disagree": 0, "too_close_to_tell": 1}}, "rev-vdW-DF2 against r²SCAN+rVV10": {"on_each_member's_sign": {"agree": 6, "disagree": 0}, "on_each_pair's_order": {"agree": 14, "disagree": 0, "too_close_to_tell": 1}, "mean_difference": 0.297, "mean_absolute_difference_as_percent_of_the_mean_size": 11.2, "mean_absolute_difference_in_changes_between_members_as_percent_of_their_mean_size": 8.7}, "optB88-vdW against r²SCAN+rVV10": {"on_each_member's_sign": {"agree": 6, "disagree": 0}, "on_each_pair's_order": {"agree": 14, "disagree": 0, "too_close_to_tell": 1}, "mean_difference": 0.135, "mean_absolute_difference_as_percent_of_the_mean_size": 10.3, "mean_absolute_difference_in_changes_between_members_as_percent_of_their_mean_size": 16.4}, "HSE06-D3(BJ) against r²SCAN+rVV10": {"on_each_member's_sign": {"agree": 3, "disagree": 0}, "on_each_pair's_order": {"agree": 3, "disagree": 0}, "mean_difference": -0.153, "mean_absolute_difference_as_percent_of_the_mean_size": 12.8, "mean_absolute_difference_in_changes_between_members_as_percent_of_their_mean_size": 14.5}}}, {"quantity": "the energy of the fastest reaction's top on the layer with one molecule missing, from the reactants, in eV", "methods_and_checks": ["Plane-wave PAW DFT on slabs in the DFT code. Learned potentials proposed the structures, r²SCAN+rVV10 converged them, and any other method is a single point on those. Energies have no zero-point terms. Each member has the fastest of its searched reactions, by transition-state theory at 250 °C and 10 Pa, so the sort can change along the series. A product can fall back until its by-product leaves, or until a further step uses it up, which is assumed to take a second. An H atom that splits off an arriving molecule on a metal is assumed not to return. The layer is one packing in a small periodic cell, on an ideal slab, and a missing molecule repeats in every cell. A real layer has a range of gaps, and boundaries and dirt, and can spread aside to make room. A co-reactant can also change it, as by hydrolysing a silane's remaining ligands. So these numbers don't say whether a real film grows. No barrier in a layer has been checked against a measurement. Forty cases on layers were searched again, from another seed and with twice the effort. In r²SCAN+rVV10, 76 bound states moved by 0.06 eV on average (5% of the binding), and three were lower by 0.2 to 0.9 eV. 126 reactions' tops moved by 0.15 eV (13% of their mean distance from the gas's level): 12 were lower by 0.2 to 1.3 eV, and 14 higher by 0.2 to 1.0. So the fastest rate at 250 °C moved over a hundredfold on 17 of 75 faces. Both searches share their potentials and their rules for sites, and can miss the same path. These are calculated steps on ideal slabs, and no forecast of whether or where a film grows, even where the methods agree. A rule that we built on such steps called 22 of 50 published cases of selective deposition rightly (44%), where always saying “no selectivity” gets 25."], "members": [{"member": "amorphous Al₂O₃ with 7.2 OH per nm²", "note": "[C₆H₅O]* + MoCl₅ → Cl* + [C₆H₅O]MoCl₄, where the inhibitor's group is in square brackets. Its top is a constrained structure, and no saddle. Somewhere on its path other bonds changed too, or an inhibitor was pushed up.", "r²SCAN+rVV10": -0.27, "rev-vdW-DF2": -0.16, "optB88-vdW": -0.47, "HSE06-D3(BJ)": -0.3}, {"member": "amorphous SiO₂ with 4.1 OH per nm²", "note": "[C₆H₅O]* + MoCl₅ → Cl* + [C₆H₅O]MoCl₄, where the inhibitor's group is in square brackets.", "r²SCAN+rVV10": 0.73, "rev-vdW-DF2": 0.93, "optB88-vdW": 0.63, "HSE06-D3(BJ)": 0.86}, {"member": "amorphous Si₃N₄ with 4.3 NH₂ and 4.3 NH per nm²", "note": "N–H* + MoCl₅ → N–MoCl₄* + HCl.", "r²SCAN+rVV10": -0.93, "rev-vdW-DF2": -0.81, "optB88-vdW": -1.06, "HSE06-D3(BJ)": -1.18}, {"member": "bare Mo(110)", "note": "No further reaction was searched, since in the learned potential the precursor reacts freely with the face itself. The products of scission of its Mo–Cl bond didn't keep their bonds as DFT relaxed them."}, {"member": "bare TiN(100)", "note": "MoCl₅ → MoCl₄* + Cl*. Its top is a constrained structure, and no saddle.", "r²SCAN+rVV10": 0.09, "rev-vdW-DF2": 1.05, "optB88-vdW": 0.64}, {"member": "bare W(110)", "note": "MoCl₅ → its products* (Mo–Cl parted). It's taken to have no barrier, which DFT didn't test."}], "agreement": {"margin": 0.1, "all methods": {"on_each_member's_sign": {"agree": 3, "disagree": 0, "too_close_to_tell": 1}, "on_each_pair's_order": {"agree": 5, "disagree": 1}}, "rev-vdW-DF2 against r²SCAN+rVV10": {"on_each_member's_sign": {"agree": 3, "disagree": 0, "too_close_to_tell": 1}, "on_each_pair's_order": {"agree": 5, "disagree": 1}, "mean_difference": 0.348, "mean_absolute_difference_as_percent_of_the_mean_size": 68.8, "mean_absolute_difference_in_changes_between_members_as_percent_of_their_mean_size": 49.3}, "optB88-vdW against r²SCAN+rVV10": {"on_each_member's_sign": {"agree": 3, "disagree": 0, "too_close_to_tell": 1}, "on_each_pair's_order": {"agree": 5, "disagree": 0, "too_close_to_tell": 1}, "mean_difference": 0.03, "mean_absolute_difference_as_percent_of_the_mean_size": 48.5, "mean_absolute_difference_in_changes_between_members_as_percent_of_their_mean_size": 42.7}, "HSE06-D3(BJ) against r²SCAN+rVV10": {"on_each_member's_sign": {"agree": 3, "disagree": 0}, "on_each_pair's_order": {"agree": 3, "disagree": 0}, "mean_difference": -0.05, "mean_absolute_difference_as_percent_of_the_mean_size": 21.2, "mean_absolute_difference_in_changes_between_members_as_percent_of_their_mean_size": 22.9}}}]}